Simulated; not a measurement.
{"property": "segregation of a dopant, solute or vacancy to a planar fault", "host": "Ge", "host_structure": "diamond-cubic", "fault": "intrinsic stacking fault on (1 1 1)", "guest": "O on a site of Ge, neutral", "series": ["Guests on sites of Ge at the intrinsic stacking fault on (1 1 1) in diamond-cubic Ge"], "definition": "A segregation energy is that of the cell with the guest at a site, less that with it at the reference, 12.7 Å from the fault's middle. A negative one means that the fault binds the guest. The record is for this charge alone, which needn't be the stable one.", "method": "r²SCAN in VASP 6.6.1, with plane waves and PAW, in a fixed periodic cell of 192 sites, in which the faults lie 26 Å apart and the guest 13.9 Å from its images. The learned potential PET-MAD, which knows no charge, relaxed 20 starts, with the guest or its neighbours pushed off each site. r²SCAN relaxed every atom, from each ideal site and from a form off it, and from six pushes of the guest or a neighbour, shaken and without symmetry. It took the PAW files Ge and O, and our own optimiser moved the atoms. Any Bader charges are critic2's, on VASP's grid, and any moments are within the PAW spheres. The plane waves had a cutoff of 500 eV, with Gaussian smearing of 0.01 eV, and energies are taken to zero width. The k-mesh was 2×2×1, shifted off Γ. Each final structure was run with and without spin, unless it had closed shells and a gap of over 0.4 eV, and the lower state kept. HSE06 and PBEsol repeated the main sites as single points on r²SCAN's structures, at 500 and 500 eV. The structures were scaled by 1.004 for PBEsol, which brings the pure host to that functional's own volume. HSE06 began from r²SCAN's spin, at the one k-point (¼, ¼, ¼) and with a coarser grid for the orbitals, and its energies add r²SCAN's change from those to its own mesh and grid. There is no spin–orbit coupling, and no vibration or temperature. Neighbours are listed out to 3.00 Å, or to 1.22 times the nearest one's distance if that is more. The clean fault's and the perfect crystal's values are from smaller cells, with their own meshes and cutoffs.", "known_errors": "No segregation energy has been checked against a measurement. Wider or longer cells moved ten guests' energies by 0.003 eV (3%) on average, and at most by 0.019. A search with about three times the starts, and harder shakes, changed one of 32 cases drawn at random by over 0.01 eV: an interstitial H, by 0.08. None of those guests had a lone pair. Any checks and tests that are quoted were made in another program, our DFT code, on like cells. On 33 cases in semiconductors, the two programs' segregation energies differed on average by 0.005 eV (2%) in r²SCAN and 0.004 (2%) in HSE06, and at most by 0.04 of 1.5 eV.", "segregation_energy_on_the_site_nearest_the_fault's_middle_eV": {"r2SCAN": -0.135, "HSE06": -0.121, "PBEsol": -0.162}, "agreement": "The methods agree on the sign. They span 0.041, or 29% of their mean size.", "sites": [{"height_ang": -0.41, "segregation_energy_eV": {"r2SCAN": -0.135, "HSE06": -0.121, "PBEsol": -0.162}, "r2SCAN": {"without_the_guest": {"stacking": "hexagonal", "neighbours_ang": "3 Ge at 2.462, 1 Ge at 2.476"}, "neighbours_ang": "2 Ge at 1.859, 2 Ge at 2.941", "move_off_the_site_ang": 0.91, "bader_charge_e": -1.2, "gap_on_a_mesh_that_misses_the_band_edges_eV": 0.37}}, {"height_ang": -2.89, "segregation_energy_eV": {"r2SCAN": -0.023, "HSE06": -0.014, "PBEsol": -0.049}, "r2SCAN": {"without_the_guest": {"stacking": "hexagonal", "neighbours_ang": "3 Ge at 2.460, 1 Ge at 2.476"}, "neighbours_ang": "2 Ge at 1.856, 1 Ge at 2.885", "move_off_the_site_ang": 0.96, "bader_charge_e": -1.2, "gap_on_a_mesh_that_misses_the_band_edges_eV": 0.31}}, {"height_ang": -3.71, "segregation_energy_eV": {"r2SCAN": -0.085}, "r2SCAN": {"without_the_guest": {"stacking": "cubic", "neighbours_ang": "4 Ge at 2.460"}, "neighbours_ang": "2 Ge at 1.857, 1 Ge at 2.941, 1 Ge at 2.946", "move_off_the_site_ang": 0.93, "bader_charge_e": -1.2, "gap_on_a_mesh_that_misses_the_band_edges_eV": 0.37}}, {"height_ang": -10.27, "segregation_energy_eV": {"r2SCAN": -0.001}, "r2SCAN": {"without_the_guest": {"stacking": "cubic", "neighbours_ang": "4 Ge at 2.459"}, "neighbours_ang": "2 Ge at 1.857, 1 Ge at 2.924, 1 Ge at 2.950", "move_off_the_site_ang": 0.94, "bader_charge_e": -1.2, "gap_on_a_mesh_that_misses_the_band_edges_eV": 0.24}}, {"height_ang": -12.73, "role": "the reference", "stands_at_eV": 0.0, "r2SCAN": {"without_the_guest": {"stacking": "cubic", "neighbours_ang": "4 Ge at 2.459"}, "neighbours_ang": "2 Ge at 1.855, 1 Ge at 2.941, 1 Ge at 2.958", "move_off_the_site_ang": 0.96, "bader_charge_e": -1.2, "gap_on_a_mesh_that_misses_the_band_edges_eV": 0.22}}], "change_in_the_fault's_energy_for_each_percent_of_those_sites_mJ_per_m2": {"about": "It's an estimate for dilute guests spread at random, with no segregation. One part sums the energies on the 6 atomic planes of Ge nearest the fault, and is uncertain by about 0.3, from the reference alone. The other is from the clean fault's energies in our DFT code under biaxial strains of ±2%, as each per cent changes the lattice by −0.184%, taken as alike along all axes.", "r2SCAN": -7.3, "its_parts": {"from_the_sites": -5.6, "from_the_lattice": -1.8}}, "relaxation_volume_at_the_reference_from_the_cell's_pressure_r2SCAN_ang3": -12.6, "clean_fault_r2SCAN": {"energy_mJ_per_m2": 77.3, "expansion_along_the_normal_ang": 0.038, "volume_for_each_site_ang3": 22.94}, "perfect_crystal_r2SCAN": {"space_group": "Fd-3m (227)", "unstrained_cell_to_which_the_indices_refer": {"a_ang": 5.68, "b_ang": 5.68, "c_ang": 5.68, "alpha": 90.0, "beta": 90.0, "gamma": 90.0}, "bulk_modulus_at_fixed_shape_and_sites_GPa": 73, "unstrained_gap_on_its_own_denser_mesh_eV": 0.37}, "structures_r2SCAN": {"about": "The atoms are those nearest the guest, in Å from it, with z along the fault's normal.", "cell_ang": [[12.049, -6.957, 0.0], [0.0, 13.913, 0.0], [0.0, 0.0, 26.272]], "at_a_height_of_-0.41_ang": ["O 0.000 0.000 0.000", "Ge -0.004 0.466 -1.799", "Ge -0.003 -1.524 1.064", "Ge 1.752 1.923 1.370", "Ge -1.757 1.922 1.368", "Ge -0.006 -1.737 -2.824", "Ge 2.047 -2.747 0.478", "Ge -2.055 -2.748 0.479", "Ge 1.956 1.812 -2.646", "Ge -1.965 1.812 -2.646", "Ge -0.005 -1.429 3.649", "Ge 3.868 0.786 0.560", "Ge -3.877 0.786 0.561", "Ge 2.038 -2.816 -1.984", "Ge -2.048 -2.817 -1.983", "Ge 4.011 0.702 -1.907", "Ge -4.019 0.701 -1.906", "Ge 4.013 -1.544 1.346", "Ge -4.021 -1.545 1.345"], "at_the_reference": ["O 0.000 0.000 0.000", "Ge -0.003 0.486 1.790", "Ge -0.003 -1.513 -1.073", "Ge 1.665 1.979 -1.398", "Ge -1.685 1.984 -1.404", "Ge 2.056 -2.716 -0.502", "Ge -2.063 -2.718 -0.504", "Ge 2.047 -0.459 2.741", "Ge -2.053 -0.458 2.740", "Ge -0.004 2.941 2.542", "Ge -0.003 -1.392 -3.640", "Ge 3.808 0.835 -0.584", "Ge -3.819 0.836 -0.585", "Ge 2.045 -2.772 1.945", "Ge -2.054 -2.771 1.943", "Ge 3.992 0.759 1.874", "Ge -4.001 0.759 1.873", "Ge 4.002 -1.497 -1.364", "Ge -4.011 -1.499 -1.363"]}, "run_times": ["r²SCAN relaxation of the perfect crystal, in VASP (2 atoms): 169 s on 16 vCPUs (AMD EPYC).", "r²SCAN relaxation of a fault, with single points of it and of the perfect crystal, in VASP (16 atoms): 243 s on 32 vCPUs (AMD EPYC).", "a search of a guest's sites and forms on the learned potential PET-MAD (192 atoms): 92 s on 16 vCPUs (AMD EPYC).", "r²SCAN runs of the wide cell without a guest, in VASP, 2 runs (192 atoms): 1,050 to 1,916 s each on 32 vCPUs (AMD EPYC, Intel Xeon).", "r²SCAN relaxation and single point of a guest at one site, in VASP, 40 runs (192 atoms): 9,434 to 36,960 s each on 32 vCPUs (AMD EPYC, Intel Xeon).", "HSE06 single points on r²SCAN's structures, in VASP, 3 runs (192 atoms): 3,751 to 5,003 s each on 32 vCPUs (AMD EPYC).", "PBEsol search for the perfect crystal's volume, in VASP (2 atoms): 15 s on 16 vCPUs (AMD EPYC).", "PBEsol single points on r²SCAN's structures, in VASP, 3 runs (192 atoms): 2,306 to 2,699 s each on 32 vCPUs (AMD EPYC)."]}